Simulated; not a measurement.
{"series": "Reactions with Al(CH3)3 in the gas: exchange of ligands, by its Al–CH3, at a precursor's Cp", "what_changes": "the precursor, which may be a fragment of one or the product of its earlier exchanges, and may never have been made", "about": "These values are gathered from the members' own records, and the series may have further members that aren't given here. A pair of members is compared in the methods that have both. The methods disagree on it if two put it in opposite orders, each by more than any stated margin, and it's otherwise too close to tell if one is within that margin. Signs are counted likewise. A percentage is null where the mean size is within the margin. Agreement between methods doesn't show that they're right.", "quantities": [{"quantity": "the reaction's enthalpy at 298 K, in kJ/mol", "methods_and_checks": ["Single points in def2-TZVPD in PySCF, on ωB97X-D3(BJ) structures (or in a few cases ωB97X-V's) that the learned potential OrbMol-v2 proposed, with harmonic thermal terms. Each is one reaction of free molecules in the gas, which was listed by rule, and the pair may react faster in another way. Against measurements on small molecules, ωB97M-V missed three of our five marks. Its reaction enthalpies are off by 7 kJ/mol on average (8%) in 27 cases with no transition metal, which passed, and by 20 (24%) in 14 with one, which missed. Its 16 rates of abstraction are off threefold on average, which passed. Its 12 other rates are off twentyfold, and their changes between like cases by 106%, which missed. The worst are its only two of transition metals: Ti(NMe2)4 with NH3 is ten million times too slow, for no known reason, and Fe(CO)4 with H2, which changes spin, 20,000 times too fast. Its 20 activation energies are off by 7 kJ/mol (42%), which missed. In that order CCSD(T), which lacks that Ti case, is off by 6%, 16%, elevenfold, eightfold and 21%. Four more cases have no calculated rate. Nearly all the rates are of silanes and germanes, and none is of Mo, W, Ru, Rh or Ir, nor of an exchange between centres, a silylation, an addition to an oxo or a transfer of O."], "members": [{"member": "CoCp(CO)2 + Al(CH3)3 → Co(CH3)(CO)2 + Al(CH3)2Cp (Cp is cyclopentadienyl, C5H5) (Co(CH3)(CO)2 as a triplet)", "note": "Its own record has doubts.", "ωB97M-V": 141.1, "PW6B95-D3(BJ)": 142.9, "PBE0-D3(BJ)": 144.5, "r²SCAN-D4": 193.9}, {"member": "CoCp2 + Al(CH3)3 → Co(CH3)Cp + Al(CH3)2Cp (Cp is cyclopentadienyl, C5H5) (Co(CH3)Cp as a quartet)", "note": "Its own record has doubts.", "ωB97M-V": 96.2, "PW6B95-D3(BJ)": 100.6, "PBE0-D3(BJ)": 91.5, "r²SCAN-D4": 141.5}, {"member": "Cu(P(CH3)3)Cp + Al(CH3)3 → Cu(P(CH3)3)(CH3) + Al(CH3)2Cp (Cp is cyclopentadienyl, C5H5)", "note": "Its own record has doubts.", "ωB97M-V": 61.9, "PW6B95-D3(BJ)": 57.8, "PBE0-D3(BJ)": 57.7, "r²SCAN-D4": 65.4}, {"member": "Hf(N(CH3)2)3Cp + Al(CH3)3 → Hf(N(CH3)2)3(CH3) + Al(CH3)2Cp (Cp is cyclopentadienyl, C5H5)", "ωB97M-V": 99.3, "PW6B95-D3(BJ)": 94.7, "PBE0-D3(BJ)": 91.1, "r²SCAN-D4": 90.8}, {"member": "InCp + Al(CH3)3 → In(CH3) + Al(CH3)2Cp (Cp is cyclopentadienyl, C5H5)", "note": "Its own record has doubts.", "ωB97M-V": 99.7, "PW6B95-D3(BJ)": 100.7, "PBE0-D3(BJ)": 99.2, "r²SCAN-D4": 106.3}, {"member": "Ir(C2H4)2Cp + Al(CH3)3 → Ir(C2H4)2(CH3) + Al(CH3)2Cp (Cp is cyclopentadienyl, C5H5)", "ωB97M-V": 155.6, "PW6B95-D3(BJ)": 140.2, "PBE0-D3(BJ)": 144.4, "r²SCAN-D4": 130.9}, {"member": "Ir(CH2CHCHCH2)Cp + Al(CH3)3 → Ir(CH2CHCHCH2)(CH3) + Al(CH3)2Cp (Cp is cyclopentadienyl, C5H5)", "ωB97M-V": 184.1, "PW6B95-D3(BJ)": 172.2, "PBE0-D3(BJ)": 174.6, "r²SCAN-D4": 161.9}, {"member": "Ir(cod)Cp + Al(CH3)3 → Ir(CH3)(cod) + Al(CH3)2Cp (cod is 1,5-cyclooctadiene, C8H12) (Cp is cyclopentadienyl, C5H5)", "note": "Its own record has doubts.", "ωB97M-V": 180.5, "PW6B95-D3(BJ)": 164.2, "PBE0-D3(BJ)": 169.1, "r²SCAN-D4": 157.4}, {"member": "IrCp(CO)2 + Al(CH3)3 → Ir(CH3)(CO)2 + Al(CH3)2Cp (Cp is cyclopentadienyl, C5H5)", "note": "Its own record has doubts.", "ωB97M-V": 169.1, "PW6B95-D3(BJ)": 159.5, "PBE0-D3(BJ)": 162.1, "r²SCAN-D4": 153.5}, {"member": "MgCp2 + Al(CH3)3 → Mg(CH3)Cp + Al(CH3)2Cp (Cp is cyclopentadienyl, C5H5)", "note": "Its own record has doubts.", "ωB97M-V": 74.8, "PW6B95-D3(BJ)": 72.0, "PBE0-D3(BJ)": 76.2, "r²SCAN-D4": 82.4}, {"member": "MnCp2 + Al(CH3)3 → Mn(CH3)Cp + Al(CH3)2Cp (Cp is cyclopentadienyl, C5H5) (MnCp2 as a sextet) (Mn(CH3)Cp as a sextet)", "note": "Its own record has doubts.", "ωB97M-V": 59.6, "PW6B95-D3(BJ)": 52.6, "PBE0-D3(BJ)": 48.9, "r²SCAN-D4": 49.0}, {"member": "Mo(CH2CHCH2)Cp(CO)2 + Al(CH3)3 → Mo(CH2CHCH2)(CH3)(CO)2 + Al(CH3)2Cp (Cp is cyclopentadienyl, C5H5)", "ωB97M-V": 220.4, "PW6B95-D3(BJ)": 210.9, "PBE0-D3(BJ)": 208.2, "r²SCAN-D4": 200.6}, {"member": "MoCp(CO)2(NO) + Al(CH3)3 → Mo(CH3)(CO)2(NO) + Al(CH3)2Cp (Cp is cyclopentadienyl, C5H5)", "note": "Its own record has doubts.", "ωB97M-V": 235.9, "PW6B95-D3(BJ)": 224.7, "PBE0-D3(BJ)": 223.7, "r²SCAN-D4": 217.3}, {"member": "MoCp2Cl2 + Al(CH3)3 → Mo(CH3)CpCl2 + Al(CH3)2Cp (Cp is cyclopentadienyl, C5H5) (Mo(CH3)CpCl2 as a triplet)", "note": "Its own record has doubts.", "ωB97M-V": 78.1, "PW6B95-D3(BJ)": 81.0, "PBE0-D3(BJ)": 66.7, "r²SCAN-D4": 52.1}, {"member": "MoH2Cp2 + Al(CH3)3 → MoH2(CH3)Cp + Al(CH3)2Cp (Cp is cyclopentadienyl, C5H5)", "ωB97M-V": 237.8, "PW6B95-D3(BJ)": 237.4, "PBE0-D3(BJ)": 240.4, "r²SCAN-D4": 230.1}, {"member": "MoHCp(CO)3 + Al(CH3)3 → MoH(CH3)(CO)3 + Al(CH3)2Cp (Cp is cyclopentadienyl, C5H5)", "ωB97M-V": 256.5, "PW6B95-D3(BJ)": 246.4, "PBE0-D3(BJ)": 244.1, "r²SCAN-D4": 236.5}, {"member": "NbCp(CO)4 + Al(CH3)3 → Nb(CH3)(CO)4 + Al(CH3)2Cp (Cp is cyclopentadienyl, C5H5)", "note": "Its own record has doubts.", "ωB97M-V": 247.1, "PW6B95-D3(BJ)": 241.6, "PBE0-D3(BJ)": 240.4, "r²SCAN-D4": 231.5}, {"member": "NbH3Cp2 + Al(CH3)3 → NbH3(CH3)Cp + Al(CH3)2Cp (Cp is cyclopentadienyl, C5H5)", "note": "Its own record has doubts.", "ωB97M-V": 214.1, "PW6B95-D3(BJ)": 215.4, "PBE0-D3(BJ)": 215.8, "r²SCAN-D4": 205.2}, {"member": "Ni(CH2CHCH2)Cp + Al(CH3)3 → Ni(CH2CHCH2)(CH3) + Al(CH3)2Cp (Cp is cyclopentadienyl, C5H5)", "note": "Its own record has doubts.", "ωB97M-V": 134.6, "PW6B95-D3(BJ)": 130.6, "PBE0-D3(BJ)": 131.7, "r²SCAN-D4": 147.2}, {"member": "NiCp(NO) + Al(CH3)3 → Ni(CH3)(NO) + Al(CH3)2Cp (Cp is cyclopentadienyl, C5H5)", "note": "Its own record has doubts.", "ωB97M-V": 135.4, "PW6B95-D3(BJ)": 138.0, "PBE0-D3(BJ)": 137.2, "r²SCAN-D4": 171.1}, {"member": "NiCp2 + Al(CH3)3 → Ni(CH3)Cp + Al(CH3)2Cp (Cp is cyclopentadienyl, C5H5) (NiCp2 as a triplet) (Ni(CH3)Cp as a triplet)", "note": "Its own record has doubts.", "ωB97M-V": 108.6, "PW6B95-D3(BJ)": 106.6, "PBE0-D3(BJ)": 104.4, "r²SCAN-D4": 117.6}, {"member": "Pt(CH3)3Cp + Al(CH3)3 → Pt(CH3)4 + Al(CH3)2Cp (Cp is cyclopentadienyl, C5H5)", "ωB97M-V": 128.2, "PW6B95-D3(BJ)": 118.9, "PBE0-D3(BJ)": 119.2, "r²SCAN-D4": 114.3}, {"member": "Rh(C2H4)2Cp + Al(CH3)3 → Rh(C2H4)2(CH3) + Al(CH3)2Cp (Cp is cyclopentadienyl, C5H5)", "ωB97M-V": 128.3, "PW6B95-D3(BJ)": 116.9, "PBE0-D3(BJ)": 120.8, "r²SCAN-D4": 118.1}, {"member": "Rh(CH2CHCHCH2)Cp + Al(CH3)3 → Rh(CH2CHCHCH2)(CH3) + Al(CH3)2Cp (Cp is cyclopentadienyl, C5H5)", "ωB97M-V": 183.4, "PW6B95-D3(BJ)": 177.8, "PBE0-D3(BJ)": 181.6, "r²SCAN-D4": 182.8}, {"member": "Rh(cod)Cp + Al(CH3)3 → Rh(CH3)(cod) + Al(CH3)2Cp (cod is 1,5-cyclooctadiene, C8H12) (Cp is cyclopentadienyl, C5H5)", "ωB97M-V": 154.6, "PW6B95-D3(BJ)": 142.5, "PBE0-D3(BJ)": 147.0, "r²SCAN-D4": 145.5}, {"member": "RhCp(CO)2 + Al(CH3)3 → Rh(CH3)(CO)2 + Al(CH3)2Cp (Cp is cyclopentadienyl, C5H5)", "note": "Its own record has doubts.", "ωB97M-V": 149.8, "PW6B95-D3(BJ)": 144.2, "PBE0-D3(BJ)": 147.1, "r²SCAN-D4": 150.2}, {"member": "Ru(C2H5)Cp(CO)2 + Al(CH3)3 → Ru(C2H5)(CH3)(CO)2 + Al(CH3)2Cp (Cp is cyclopentadienyl, C5H5)", "ωB97M-V": 175.5, "PW6B95-D3(BJ)": 161.4, "PBE0-D3(BJ)": 165.1, "r²SCAN-D4": 160.1}, {"member": "Ru(CH3)Cp(CO)2 + Al(CH3)3 → Ru(CH3)2(CO)2 + Al(CH3)2Cp (Cp is cyclopentadienyl, C5H5)", "ωB97M-V": 210.4, "PW6B95-D3(BJ)": 196.2, "PBE0-D3(BJ)": 197.2, "r²SCAN-D4": 191.5}, {"member": "RuCp2 + Al(CH3)3 → Ru(CH3)Cp + Al(CH3)2Cp (Cp is cyclopentadienyl, C5H5)", "note": "Its own record has doubts.", "ωB97M-V": 299.5, "PW6B95-D3(BJ)": 293.8, "PBE0-D3(BJ)": 295.6, "r²SCAN-D4": 290.8}, {"member": "Sc(Me-amd)Cp2 + Al(CH3)3 → Sc(Me-amd)(CH3)Cp + Al(CH3)2Cp (Me-amd is N,N'-dimethylacetamidinate, C4H9N2) (Cp is cyclopentadienyl, C5H5)", "note": "Its own record has doubts.", "ωB97M-V": 125.1, "PW6B95-D3(BJ)": 125.1, "PBE0-D3(BJ)": 122.1, "r²SCAN-D4": 125.0}, {"member": "ScCp2Cl + Al(CH3)3 → Sc(CH3)CpCl + Al(CH3)2Cp (Cp is cyclopentadienyl, C5H5)", "ωB97M-V": 143.7, "PW6B95-D3(BJ)": 143.9, "PBE0-D3(BJ)": 141.8, "r²SCAN-D4": 143.1}, {"member": "ScCp3 + Al(CH3)3 → Sc(CH3)Cp2 + Al(CH3)2Cp (Cp is cyclopentadienyl, C5H5)", "note": "Its own record has doubts.", "ωB97M-V": 50.8, "PW6B95-D3(BJ)": 58.1, "PBE0-D3(BJ)": 48.4, "r²SCAN-D4": 52.0}, {"member": "TaCp(CO)4 + Al(CH3)3 → Ta(CH3)(CO)4 + Al(CH3)2Cp (Cp is cyclopentadienyl, C5H5)", "ωB97M-V": 230.5, "PW6B95-D3(BJ)": 224.4, "PBE0-D3(BJ)": 220.7, "r²SCAN-D4": 212.6}, {"member": "TaH3Cp2 + Al(CH3)3 → TaH3(CH3)Cp + Al(CH3)2Cp (Cp is cyclopentadienyl, C5H5)", "ωB97M-V": 187.8, "PW6B95-D3(BJ)": 191.4, "PBE0-D3(BJ)": 193.9, "r²SCAN-D4": 181.2}, {"member": "Ti(CH3)2Cp2 + Al(CH3)3 → Ti(CH3)3Cp + Al(CH3)2Cp (Cp is cyclopentadienyl, C5H5)", "ωB97M-V": 93.1, "PW6B95-D3(BJ)": 99.1, "PBE0-D3(BJ)": 90.1, "r²SCAN-D4": 87.5}, {"member": "Ti(N(CH3)2)3Cp + Al(CH3)3 → Ti(N(CH3)2)3(CH3) + Al(CH3)2Cp (Cp is cyclopentadienyl, C5H5)", "ωB97M-V": 70.0, "PW6B95-D3(BJ)": 71.4, "PBE0-D3(BJ)": 67.3, "r²SCAN-D4": 69.4}, {"member": "TiCpCl3 + Al(CH3)3 → Ti(CH3)Cl3 + Al(CH3)2Cp (Cp is cyclopentadienyl, C5H5)", "note": "Its own record has doubts.", "ωB97M-V": 94.3, "PW6B95-D3(BJ)": 98.1, "PBE0-D3(BJ)": 97.0, "r²SCAN-D4": 92.3}, {"member": "WH2Cp2 + Al(CH3)3 → WH2(CH3)Cp + Al(CH3)2Cp (Cp is cyclopentadienyl, C5H5)", "note": "Its own record has doubts.", "ωB97M-V": 221.6, "PW6B95-D3(BJ)": 221.9, "PBE0-D3(BJ)": 223.6, "r²SCAN-D4": 211.0}, {"member": "YCp3 + Al(CH3)3 → Y(CH3)Cp2 + Al(CH3)2Cp (Cp is cyclopentadienyl, C5H5)", "ωB97M-V": 121.5, "PW6B95-D3(BJ)": 122.7, "PBE0-D3(BJ)": 114.9, "r²SCAN-D4": 115.5}], "agreement": {"margin": 4.0, "all methods": {"on_each_member's_sign": {"agree": 39, "disagree": 0}, "on_each_pair's_order": {"agree": 653, "disagree": 38, "too_close_to_tell": 50}}, "PW6B95-D3(BJ) against ωB97M-V": {"on_each_member's_sign": {"agree": 39, "disagree": 0}, "on_each_pair's_order": {"agree": 695, "disagree": 4, "too_close_to_tell": 42}, "mean_difference": -4.12, "mean_absolute_difference_as_percent_of_the_mean_size": 4.0, "mean_absolute_difference_in_changes_between_members_as_percent_of_their_mean_size": 10.4}, "PBE0-D3(BJ) against ωB97M-V": {"on_each_member's_sign": {"agree": 39, "disagree": 0}, "on_each_pair's_order": {"agree": 698, "disagree": 2, "too_close_to_tell": 41}, "mean_difference": -4.95, "mean_absolute_difference_as_percent_of_the_mean_size": 4.0, "mean_absolute_difference_in_changes_between_members_as_percent_of_their_mean_size": 8.4}, "r²SCAN-D4 against ωB97M-V": {"on_each_member's_sign": {"agree": 39, "disagree": 0}, "on_each_pair's_order": {"agree": 664, "disagree": 31, "too_close_to_tell": 46}, "mean_difference": -4.45, "mean_absolute_difference_as_percent_of_the_mean_size": 8.8, "mean_absolute_difference_in_changes_between_members_as_percent_of_their_mean_size": 24.5}}}, {"quantity": "the enthalpy of the fastest path's highest saddle over the free reactants at 298 K, in kJ/mol", "methods_and_checks": ["Single points in def2-TZVPD in PySCF, on ωB97X-D3(BJ) structures (or in a few cases ωB97X-V's) that the learned potential OrbMol-v2 proposed, with harmonic thermal terms. Each is one reaction of free molecules in the gas, which was listed by rule, and the pair may react faster in another way. Against measurements on small molecules, ωB97M-V missed three of our five marks. Its reaction enthalpies are off by 7 kJ/mol on average (8%) in 27 cases with no transition metal, which passed, and by 20 (24%) in 14 with one, which missed. Its 16 rates of abstraction are off threefold on average, which passed. Its 12 other rates are off twentyfold, and their changes between like cases by 106%, which missed. The worst are its only two of transition metals: Ti(NMe2)4 with NH3 is ten million times too slow, for no known reason, and Fe(CO)4 with H2, which changes spin, 20,000 times too fast. Its 20 activation energies are off by 7 kJ/mol (42%), which missed. In that order CCSD(T), which lacks that Ti case, is off by 6%, 16%, elevenfold, eightfold and 21%. Four more cases have no calculated rate. Nearly all the rates are of silanes and germanes, and none is of Mo, W, Ru, Rh or Ir, nor of an exchange between centres, a silylation, an addition to an oxo or a transfer of O."], "members": [{"member": "CoCp2 + Al(CH3)3 → Co(CH3)Cp + Al(CH3)2Cp (Cp is cyclopentadienyl, C5H5) (Co(CH3)Cp as a quartet)", "note": "Its own record has doubts.", "ωB97M-V": 16.4, "PW6B95-D3(BJ)": 15.7, "PBE0-D3(BJ)": 14.2, "r²SCAN-D4": 53.7}, {"member": "Cu(P(CH3)3)Cp + Al(CH3)3 → Cu(P(CH3)3)(CH3) + Al(CH3)2Cp (Cp is cyclopentadienyl, C5H5)", "note": "Its own record has doubts.", "ωB97M-V": -33.7, "PW6B95-D3(BJ)": -42.8, "PBE0-D3(BJ)": -38.4, "r²SCAN-D4": -30.6}, {"member": "Hf(N(CH3)2)3Cp + Al(CH3)3 → Hf(N(CH3)2)3(CH3) + Al(CH3)2Cp (Cp is cyclopentadienyl, C5H5)", "ωB97M-V": 51.2, "PW6B95-D3(BJ)": 43.9, "PBE0-D3(BJ)": 60.7, "r²SCAN-D4": 63.6}, {"member": "InCp + Al(CH3)3 → In(CH3) + Al(CH3)2Cp (Cp is cyclopentadienyl, C5H5)", "note": "Its own record has doubts.", "ωB97M-V": 86.9, "PW6B95-D3(BJ)": 82.9, "PBE0-D3(BJ)": 83.2, "r²SCAN-D4": 92.3}, {"member": "Ir(CH2CHCHCH2)Cp + Al(CH3)3 → Ir(CH2CHCHCH2)(CH3) + Al(CH3)2Cp (Cp is cyclopentadienyl, C5H5)", "ωB97M-V": 85.0, "PW6B95-D3(BJ)": 75.9, "PBE0-D3(BJ)": 78.1, "r²SCAN-D4": 68.6}, {"member": "Ir(cod)Cp + Al(CH3)3 → Ir(CH3)(cod) + Al(CH3)2Cp (cod is 1,5-cyclooctadiene, C8H12) (Cp is cyclopentadienyl, C5H5)", "note": "Its own record has doubts.", "ωB97M-V": 44.7, "PW6B95-D3(BJ)": 36.2, "PBE0-D3(BJ)": 33.8, "r²SCAN-D4": 20.5}, {"member": "IrCp(CO)2 + Al(CH3)3 → Ir(CH3)(CO)2 + Al(CH3)2Cp (Cp is cyclopentadienyl, C5H5)", "note": "Its own record has doubts.", "ωB97M-V": 103.5, "PW6B95-D3(BJ)": 92.4, "PBE0-D3(BJ)": 96.3, "r²SCAN-D4": 88.9}, {"member": "Mo(CH2CHCH2)Cp(CO)2 + Al(CH3)3 → Mo(CH2CHCH2)(CH3)(CO)2 + Al(CH3)2Cp (Cp is cyclopentadienyl, C5H5)", "ωB97M-V": 147.4, "PW6B95-D3(BJ)": 132.7, "PBE0-D3(BJ)": 141.9, "r²SCAN-D4": 136.5}, {"member": "NbCp(CO)4 + Al(CH3)3 → Nb(CH3)(CO)4 + Al(CH3)2Cp (Cp is cyclopentadienyl, C5H5)", "note": "Its own record has doubts.", "ωB97M-V": 161.5, "PW6B95-D3(BJ)": 146.6, "PBE0-D3(BJ)": 147.2, "r²SCAN-D4": 145.6}, {"member": "NbH3Cp2 + Al(CH3)3 → NbH3(CH3)Cp + Al(CH3)2Cp (Cp is cyclopentadienyl, C5H5)", "note": "Its own record has doubts.", "ωB97M-V": 148.4, "PW6B95-D3(BJ)": 135.4, "PBE0-D3(BJ)": 138.8, "r²SCAN-D4": 134.4}, {"member": "Ni(CH2CHCH2)Cp + Al(CH3)3 → Ni(CH2CHCH2)(CH3) + Al(CH3)2Cp (Cp is cyclopentadienyl, C5H5)", "note": "Its own record has doubts.", "ωB97M-V": 39.4, "PW6B95-D3(BJ)": 32.4, "PBE0-D3(BJ)": 34.6, "r²SCAN-D4": 36.6}, {"member": "NiCp(NO) + Al(CH3)3 → Ni(CH3)(NO) + Al(CH3)2Cp (Cp is cyclopentadienyl, C5H5)", "note": "Its own record has doubts.", "ωB97M-V": -2.5, "PW6B95-D3(BJ)": -3.6, "PBE0-D3(BJ)": -0.3, "r²SCAN-D4": 11.4}, {"member": "NiCp2 + Al(CH3)3 → Ni(CH3)Cp + Al(CH3)2Cp (Cp is cyclopentadienyl, C5H5) (NiCp2 as a triplet) (Ni(CH3)Cp as a triplet)", "note": "Its own record has doubts.", "ωB97M-V": 30.2, "PW6B95-D3(BJ)": 24.1, "PBE0-D3(BJ)": 25.2, "r²SCAN-D4": 25.3}, {"member": "Pt(CH3)3Cp + Al(CH3)3 → Pt(CH3)4 + Al(CH3)2Cp (Cp is cyclopentadienyl, C5H5)", "ωB97M-V": 48.6, "PW6B95-D3(BJ)": 36.9, "PBE0-D3(BJ)": 43.5, "r²SCAN-D4": 34.8}, {"member": "Rh(C2H4)2Cp + Al(CH3)3 → Rh(C2H4)2(CH3) + Al(CH3)2Cp (Cp is cyclopentadienyl, C5H5)", "ωB97M-V": 77.2, "PW6B95-D3(BJ)": 68.7, "PBE0-D3(BJ)": 72.4, "r²SCAN-D4": 64.7}, {"member": "Rh(CH2CHCHCH2)Cp + Al(CH3)3 → Rh(CH2CHCHCH2)(CH3) + Al(CH3)2Cp (Cp is cyclopentadienyl, C5H5)", "ωB97M-V": 60.3, "PW6B95-D3(BJ)": 51.3, "PBE0-D3(BJ)": 57.4, "r²SCAN-D4": 52.0}, {"member": "Rh(cod)Cp + Al(CH3)3 → Rh(CH3)(cod) + Al(CH3)2Cp (cod is 1,5-cyclooctadiene, C8H12) (Cp is cyclopentadienyl, C5H5)", "ωB97M-V": 64.6, "PW6B95-D3(BJ)": 50.0, "PBE0-D3(BJ)": 59.1, "r²SCAN-D4": 52.6}, {"member": "RhCp(CO)2 + Al(CH3)3 → Rh(CH3)(CO)2 + Al(CH3)2Cp (Cp is cyclopentadienyl, C5H5)", "note": "Its own record has doubts.", "ωB97M-V": 54.0, "PW6B95-D3(BJ)": 53.4, "PBE0-D3(BJ)": 47.3, "r²SCAN-D4": 45.3}, {"member": "Ru(CH3)Cp(CO)2 + Al(CH3)3 → Ru(CH3)2(CO)2 + Al(CH3)2Cp (Cp is cyclopentadienyl, C5H5)", "ωB97M-V": 107.7, "PW6B95-D3(BJ)": 94.6, "PBE0-D3(BJ)": 100.4, "r²SCAN-D4": 91.4}, {"member": "Sc(Me-amd)Cp2 + Al(CH3)3 → Sc(Me-amd)(CH3)Cp + Al(CH3)2Cp (Me-amd is N,N'-dimethylacetamidinate, C4H9N2) (Cp is cyclopentadienyl, C5H5)", "note": "Its own record has doubts.", "ωB97M-V": 18.5, "PW6B95-D3(BJ)": 11.7, "PBE0-D3(BJ)": 16.3, "r²SCAN-D4": 13.0}, {"member": "ScCp3 + Al(CH3)3 → Sc(CH3)Cp2 + Al(CH3)2Cp (Cp is cyclopentadienyl, C5H5)", "note": "Its own record has doubts.", "ωB97M-V": -7.6, "PW6B95-D3(BJ)": -15.3, "PBE0-D3(BJ)": -6.0, "r²SCAN-D4": -6.1}, {"member": "TaH3Cp2 + Al(CH3)3 → TaH3(CH3)Cp + Al(CH3)2Cp (Cp is cyclopentadienyl, C5H5)", "ωB97M-V": 154.6, "PW6B95-D3(BJ)": 135.7, "PBE0-D3(BJ)": 144.4, "r²SCAN-D4": 142.6}, {"member": "TiCpCl3 + Al(CH3)3 → Ti(CH3)Cl3 + Al(CH3)2Cp (Cp is cyclopentadienyl, C5H5)", "note": "Its own record has doubts.", "ωB97M-V": 156.8, "PW6B95-D3(BJ)": 132.8, "PBE0-D3(BJ)": 139.4, "r²SCAN-D4": 135.0}, {"member": "WH2Cp2 + Al(CH3)3 → WH2(CH3)Cp + Al(CH3)2Cp (Cp is cyclopentadienyl, C5H5)", "note": "Its own record has doubts.", "ωB97M-V": 139.6, "PW6B95-D3(BJ)": 132.7, "PBE0-D3(BJ)": 132.2, "r²SCAN-D4": 135.3}], "agreement": {"margin": 4.0, "all methods": {"on_each_member's_sign": {"agree": 23, "disagree": 0, "too_close_to_tell": 1}, "on_each_pair's_order": {"agree": 238, "disagree": 10, "too_close_to_tell": 28}}, "PW6B95-D3(BJ) against ωB97M-V": {"on_each_member's_sign": {"agree": 23, "disagree": 0, "too_close_to_tell": 1}, "on_each_pair's_order": {"agree": 256, "disagree": 0, "too_close_to_tell": 20}, "mean_difference": -9.52, "mean_absolute_difference_as_percent_of_the_mean_size": 12.4, "mean_absolute_difference_in_changes_between_members_as_percent_of_their_mean_size": 9.4}, "PBE0-D3(BJ) against ωB97M-V": {"on_each_member's_sign": {"agree": 23, "disagree": 0, "too_close_to_tell": 1}, "on_each_pair's_order": {"agree": 260, "disagree": 0, "too_close_to_tell": 16}, "mean_difference": -5.46, "mean_absolute_difference_as_percent_of_the_mean_size": 8.6, "mean_absolute_difference_in_changes_between_members_as_percent_of_their_mean_size": 8.7}, "r²SCAN-D4 against ωB97M-V": {"on_each_member's_sign": {"agree": 23, "disagree": 0, "too_close_to_tell": 1}, "on_each_pair's_order": {"agree": 244, "disagree": 9, "too_close_to_tell": 23}, "mean_difference": -6.05, "mean_absolute_difference_as_percent_of_the_mean_size": 15.9, "mean_absolute_difference_in_changes_between_members_as_percent_of_their_mean_size": 21.2}}}]}